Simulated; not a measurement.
{"material": "amorphous Si₅₀Al₂₆Y₂₄ oxynitride with 31% N", "family": "silicate, aluminate and oxynitride glasses", "design": {"Al": 26, "Mg": 0, "Sr": 0, "La": 0, "Y": 24, "Sc": 0, "Ta": 0, "Ti": 0, "nitrogen": 31}, "nominal_atomic_percent": {"Si": 19.88, "Al": 10.34, "Y": 9.54, "O": 41.57, "N": 18.68}, "method": "One small cell of this glass, which a learned potential quenched from the melt. r²SCAN in the DFT code relaxed the atoms without spin, in a cell whose volume the potential had set, and HSE06 was run on the result. A gap lies between a cell's highest filled and lowest empty levels at Γ, so tail and defect states count. The formation energy is from the elements' crystals and O₂ and N₂ molecules, with no correction. The quench is many orders of magnitude faster than any real melt's, and the glass has no hydrogen or pores, so a deposited film may be denser or lighter. This composition may crystallise, unmix or lose nitrogen when it is really melted.", "check_against_measurements": "None of these values has been checked against measurements.", "atoms_in_the_cell": {"Al": 8, "N": 15, "O": 32, "Si": 16, "Y": 7}, "shows_crystalline_order": false, "formation_energy_ev_per_atom": -2.526, "r2scan_gap_ev": 3.627, "hse06_gap_ev": 4.494, "relaxation": {"converged": true, "steps": 5, "energy_change_ev": -0.107, "largest_force_left_ev_per_angstrom": 0.057}, "structure_from_the_learned_potential": {"cubic_cell_side_angstrom": 9.929, "positions_angstrom": {"Al": [[3.227, 7.254, 2.364], [0.671, 4.927, 6.342], [3.896, 3.991, 1.703], [0.544, 8.665, 6.315], [8.891, 0.588, 8.356], [5.874, 5.902, 1.19], [3.488, 0.669, 0.431], [7.006, 1.026, 0.293]], "N": [[3.573, 2.646, 0.236], [0.068, 2.241, 2.698], [6.92, 5.406, 2.746], [6.165, 7.978, 5.151], [0.591, 3.695, 5.007], [6.109, 7.444, 0.209], [9.04, 7.152, 9.511], [5.378, 0.625, 3.951], [5.107, 5.269, 5.095], [7.036, 3.075, 4.388], [9.551, 4.613, 7.786], [0.389, 4.708, 0.482], [9.007, 1.58, 0.109], [4.866, 3.34, 3.118], [3.56, 8.799, 1.422]], "O": [[1.539, 6.833, 1.967], [8.093, 6.035, 5.219], [9.541, 5.199, 2.94], [3.161, 0.06, 8.732], [7.962, 9.864, 3.95], [7.078, 7.078, 7.617], [2.297, 6.974, 8.734], [4.066, 1.163, 6.304], [3.678, 7.589, 4.065], [6.935, 1.826, 1.942], [5.385, 0.265, 0.493], [1.991, 2.083, 7.378], [6.369, 2.311, 9.181], [8.425, 1.777, 7.126], [0.562, 9.323, 4.477], [6.196, 8.517, 2.48], [4.954, 3.734, 7.762], [2.52, 2.059, 4.045], [1.604, 0.916, 0.701], [3.906, 7.12, 6.592], [2.412, 4.899, 6.975], [9.737, 9.503, 1.927], [5.347, 4.381, 0.455], [2.042, 4.217, 2.544], [4.161, 5.854, 1.878], [2.195, 9.442, 6.321], [7.761, 4.757, 9.663], [7.565, 9.479, 9.063], [8.717, 8.454, 6.111], [8.756, 7.546, 3.21], [1.141, 6.876, 6.3], [0.305, 9.462, 7.996]], "Si": [[6.002, 2.06, 3.33], [9.242, 5.472, 9.248], [2.537, 6.542, 7.226], [5.972, 4.43, 3.923], [8.271, 6.067, 3.569], [6.377, 9.223, 3.938], [1.3, 3.039, 3.629], [0.919, 5.343, 1.924], [4.964, 3.198, 9.302], [9.3, 9.025, 3.437], [7.483, 7.755, 9.117], [2.849, 0.677, 7.285], [4.734, 6.909, 5.187], [5.272, 8.671, 1.113], [0.132, 1.121, 1.411], [7.525, 7.399, 6.075]], "Y": [[3.687, 3.361, 5.92], [1.305, 2.96, 9.194], [7.387, 3.717, 7.648], [3.23, 0.048, 4.409], [8.302, 3.596, 1.588], [1.187, 8.387, 9.821], [8.884, 1.977, 4.983]]}}, "structure_relaxed_by_dft": {"cubic_cell_side_angstrom": 9.929, "positions_angstrom": {"Al": [[3.232, 7.273, 2.376], [0.643, 4.915, 6.344], [3.901, 3.998, 1.697], [0.539, 8.658, 6.305], [8.905, 0.578, 8.366], [5.883, 5.907, 1.171], [3.473, 0.654, 0.43], [7.015, 1.025, 0.308]], "N": [[3.582, 2.636, 0.249], [0.076, 2.233, 2.708], [6.912, 5.417, 2.741], [6.164, 7.973, 5.13], [0.573, 3.656, 5.026], [6.104, 7.45, 0.187], [9.045, 7.158, 9.496], [5.373, 0.631, 3.924], [5.06, 5.266, 5.057], [7.045, 3.094, 4.376], [9.555, 4.612, 7.813], [0.407, 4.732, 0.492], [9.02, 1.587, 0.107], [4.901, 3.342, 3.072], [3.554, 8.797, 1.398]], "O": [[1.548, 6.831, 2.002], [8.106, 6.055, 5.214], [9.522, 5.193, 2.948], [3.146, 0.031, 8.738], [7.947, 9.858, 3.919], [7.096, 7.083, 7.598], [2.285, 6.954, 8.712], [4.054, 1.142, 6.316], [3.698, 7.64, 4.062], [6.969, 1.805, 1.959], [5.392, 0.269, 0.495], [2.009, 2.075, 7.395], [6.383, 2.324, 9.218], [8.444, 1.756, 7.129], [0.557, 9.336, 4.465], [6.145, 8.492, 2.477], [4.967, 3.702, 7.768], [2.542, 2.088, 4.05], [1.599, 0.926, 0.701], [3.895, 7.126, 6.58], [2.394, 4.903, 6.959], [9.729, 9.507, 1.918], [5.333, 4.389, 0.446], [2.035, 4.226, 2.574], [4.167, 5.864, 1.892], [2.176, 9.447, 6.331], [7.783, 4.756, 9.691], [7.581, 9.481, 9.077], [8.712, 8.479, 6.102], [8.756, 7.55, 3.184], [1.124, 6.878, 6.307], [0.307, 9.446, 8.009]], "Si": [[6.005, 2.058, 3.322], [9.251, 5.48, 9.267], [2.528, 6.539, 7.201], [5.961, 4.437, 3.9], [8.26, 6.08, 3.563], [6.361, 9.219, 3.916], [1.297, 3.039, 3.641], [0.919, 5.348, 1.947], [4.97, 3.195, 9.311], [9.294, 9.027, 3.425], [7.483, 7.762, 9.109], [2.843, 0.662, 7.298], [4.726, 6.913, 5.178], [5.266, 8.671, 1.086], [0.136, 1.122, 1.414], [7.525, 7.425, 6.064]], "Y": [[3.684, 3.346, 5.957], [1.311, 2.967, 9.199], [7.435, 3.67, 7.701], [3.233, 0.071, 4.436], [8.297, 3.603, 1.614], [1.196, 8.363, 9.798], [8.87, 1.962, 4.973]]}}, "run_times": ["a learned potential's quench at 7 K/ps in LAMMPS, 4 melts to a run, 4 runs (400 atoms): 2,864 to 2,956 s each on 4 vCPUs (Intel Xeon).", "a learned potential's quench of 6 small cells in LAMMPS (78 atoms): 371 s on 4 vCPUs (AMD EPYC).", "r²SCAN relaxation, 6 runs (78 to 80 atoms): 16 to 62 s each on 16 vCPUs (AMD EPYC, Intel Xeon).", "r²SCAN single point, 6 runs (78 to 80 atoms): 8 to 15 s each on 16 vCPUs (AMD EPYC, Intel Xeon).", "HSE06 single point, 6 runs (78 to 80 atoms): 12 to 30 s each on 16 vCPUs (AMD EPYC, Intel Xeon)."]}